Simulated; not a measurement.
{"material": "R-3m KDyS₂(0001) on P2₁/c Ba₃As₁₄(010)", "family": "junctions of semiconductors and insulators", "design": {"substrate": "Ba3As14", "film": "KDyS2", "fit": 1}, "method": "One abrupt interface between two stoichiometric slabs in vacuum, at 0 K, with the film strained to the substrate. Indices are on the axes of each space group's standard setting. Each crystal was relaxed beforehand in r²SCAN+rVV10 in VASP. The learned potential PET-MAD ranked its faces and endings, and with D3 chose the arrangement, and but for magnetic metals and some other magnets set the film's thinning and inner displacements and each slab's far face, which DFT holds as they are. r²SCAN+rVV10 in our DFT code (PAW, 480 eV, dipole correction) relaxed up to 6 Å on each side of the interface, and the same atoms of each slab alone, for up to three pairs of endings. The values are those of the pair with the highest work of separation less the cost of its two cuts, which is the potential's less what the bare slabs gain in DFT. Band edges are those of the unstrained bulk crystals in HSE06, plus any spin–orbit shift from r²SCAN in VASP, lined up by the atoms' potentials in each slab's middle, and followed to the interface along any field there.", "check_against_measurements": {"summary": "The valence offsets were compared with published measurements on 103 pairs, whatever face was measured, and the conduction offsets on 40, many of them derived from measured gaps. They were 0.91 and 0.93 eV off (root mean square). Half of the valence offsets were within 0.38 eV, but 19 missed by over 1 eV, and the worst by 3.9 eV. Sorted afterwards, those with a face that is said to be made neutral by a partly filled plane, or with a warning of a field, did no better than predicting no change, and those with a gap of over 6 eV were about 1.2 eV off. The work and the dipole are unchecked. About a fifth of the library was added after this comparison: most of its magnets, ordered alloys and semimetals, every crystal of over 24 atoms, and those with Pr, Nd or a noble gas.", "properties": {"valence offset": {"bar": "missed, with a mean error in a change of 0.92 eV, against a bar of 0.35 and 1.76 for predicting no change", "least_change_taken_as_resolved": "0.95 eV"}, "conduction offset": {"bar": "missed, with a mean error in a change of 0.70 eV, against a bar of 0.35 and 1.42 for predicting no change", "least_change_taken_as_resolved": "0.95 eV"}}}, "known_limit": "Where our DFT code holds a lanthanide's 4f shell in the core, it uses pslibrary's PAW files with an added f projector. That projector was set by agreement with VASP, so a repeat in VASP isn't wholly independent.", "warnings": ["The 4f electrons of Dy are held in the core, as for a trivalent atom, by pslibrary's PAW files with an added f projector that was set by agreement with VASP.", "Only those faces of Ba₃As₁₄ that have small cells were tried, so it may have one of lower energy.", "Nothing tests how far the two crystals would react in time, or whether this interface could be grown. Other faces, endings or oxygen contents can give very different values."], "caution": "Some of these results are doubtful; see the notes after them.", "substrate": {"formula": "Ba3As14", "space_group": "P2_1/c", "lattice_lengths_A": [6.878, 13.681, 12.175], "face": "(010)", "cells_in_the_ending": 1, "outer_planes_before_relaxing": "As, As at 0.8 Å, As at 1.3 Å, BaAs at 1.8 Å (the cut goes through a plane of As₂, and leaves it partly filled, with As)", "on_the_relaxed_bare_face": "each element's outermost atom lies at a depth of 0.0 Å for As and 2.1 Å for Ba", "hse06_gap_eV": 1.76, "r2scan_rvv10_gap_without_spin_orbit_coupling_eV": 1.4, "spin_orbit_coupling_included": true, "bare_ionisation_energy_eV": 5.55, "bare_electron_affinity_eV": 3.79}, "film": {"formula": "KDyS2", "space_group": "R-3m", "lattice_lengths_A": [4.018, 4.018, 21.822], "face": "(0001)", "cells_in_the_ending": 2, "outer_planes_before_relaxing": "K, S₂ at 2.2 Å", "on_the_relaxed_bare_face": "each element's outermost atom lies at a depth of 0.0 Å for K, 1.8 Å for S and 3.3 Å for Dy", "note": "The lattice lengths are the unstrained crystal's, and the bare levels the strained film's.", "hse06_gap_eV": 3.16, "r2scan_rvv10_gap_without_spin_orbit_coupling_eV": 2.63, "spin_orbit_coupling_included": true, "bare_ionisation_energy_eV": 2.3, "bare_electron_affinity_eV": -0.87}, "fit": "10 cells of KDyS₂(0001) on 2 of Ba₃As₁₄(010), with [1-100] along [100], in 138.5 Å² and 256 atoms; the film is strained by +0.2% and −1.2% in the plane and +0.4% along its normal", "values": {"valence_offset_eV": 1.17, "conduction_offset_eV": 2.57, "work_of_separation_J_per_m2": 0.22, "shortest_distance_across_A": 3.24, "interface_dipole_eV": -2.08, "alignment": "staggered (type II), with the lower conduction edge in Ba₃As₁₄ and the higher valence edge in KDyS₂"}, "standard_errors": {}, "definitions": {"valence_offset_eV": "The film's valence edge less the substrate's.", "conduction_offset_eV": "The film's conduction edge less the substrate's.", "work_of_separation_J_per_m2": "The energy to part the interface into two relaxed slabs, with the film still strained.", "shortest_distance_across_A": "The shortest distance between an atom of the substrate and one of the film.", "interface_dipole_eV": "How far joining raises the film's levels against the substrate's, from where a common vacuum level puts them."}, "search": ["the learned potential PET-MAD, with D3's dispersion, relaxed 32 placings, and has a work of separation of 0.41 J/m² for this one", "Ba₃As₁₄ ends, before relaxing and in one cell of its face, in As, As at 0.8 Å, As at 1.3 Å, BaAs at 1.8 Å (the cut goes through a plane of As₂, and leaves it partly filled, with As)", "KDyS₂(0001) is made neutral by a partly filled outer plane, and ends, before relaxing and in 2 cells of its face, in K, S₂ at 2.2 Å", "the potential has no spin, and was given Y in place of Dy"], "other_endings": [], "bonding": "shortest distance across 3.24 Å (K–As, the film's atom first); contacts within 1.17 times their covalent radii and 0.7 Å of both atoms' shortest: K–As 5.1 per nm² at 3.24–3.66 Å", "structure": {"cell_A": [[6.878, 0.0, 0.0], [-0.064, 20.135, 0.0], [0.0, 0.0, 64.0]], "symbols": "As As As Ba As As As As Ba As As As As Ba As As As As As As Ba As As As As Ba As As As As Ba As As As As As As Ba As As As As Ba As As As As Ba As As As As As As Ba As As As As Ba As As As As Ba As As As As As As Ba As As As As Ba As As As As Ba As As As As As As Ba As As As As Ba As As As As Ba As As As As As As Ba As As As As Ba As As As As Ba As As As As As As Ba As As As As Ba As As As As Ba As As As K S S Dy Dy S S K K S S Dy Dy S S K K S S Dy Dy S S K K S S Dy Dy S S K K S S Dy Dy S S K K S S Dy Dy S S K K S S Dy Dy S S K K S S Dy Dy S S K K S S Dy Dy S S K K S S Dy Dy S S K K S S Dy Dy S S K K S S Dy Dy S S K K S S Dy Dy S S K K S S Dy Dy S S K K S S Dy Dy S S K", "substrate_atoms": 136, "positions_from_the_learned_potential_A": [[1.08, 8.62, 6.5], [2.75, 7.13, 7.45], [1.45, 5.11, 7.88], [1.79, 0.87, 8.66], [6.26, 8.39, 8.12], [6.52, 6.11, 9.04], [2.9, 8.13, 9.69], [6.08, 1.9, 10.4], [3.47, 5.04, 10.52], [0.6, 8.01, 10.35], [3.86, 1.78, 11.24], [0.4, 3.76, 11.52], [0.67, 1.39, 12.37], [4.74, 8.78, 12.56], [5.68, 4.77, 12.97], [4.28, 2.82, 13.41], [2.55, 6.35, 13.45], [6.0, 1.32, 14.22], [0.82, 7.85, 14.27], [2.22, 9.81, 14.71], [1.32, 3.75, 15.12], [4.09, 6.43, 15.31], [3.8, 8.79, 16.18], [0.43, 6.8, 16.44], [4.18, 3.16, 17.21], [0.0, 0.0, 17.26], [2.67, 6.9, 17.31], [6.42, 3.27, 18.08], [3.05, 1.28, 18.34], [2.75, 3.64, 19.21], [5.53, 6.32, 19.4], [4.63, 0.26, 19.81], [6.02, 2.22, 20.25], [0.84, 8.75, 20.3], [4.3, 3.71, 21.07], [2.57, 7.25, 21.11], [1.17, 5.29, 21.55], [2.1, 1.28, 21.96], [6.18, 8.67, 22.15], [6.47, 6.31, 23.02], [2.96, 8.3, 23.28], [6.12, 1.87, 24.05], [3.42, 5.03, 24.1], [0.73, 8.2, 24.15], [3.88, 1.77, 24.92], [0.37, 3.76, 25.18], [0.67, 1.39, 26.05], [4.74, 8.78, 26.24], [5.68, 4.77, 26.65], [4.28, 2.82, 27.09], [2.55, 6.35, 27.14], [6.0, 1.32, 27.91], [0.82, 7.85, 27.95], [2.22, 9.81, 28.39], [1.29, 3.72, 28.73], [4.09, 6.41, 28.99], [3.82, 8.78, 29.83], [0.43, 6.74, 30.06], [4.03, 3.12, 30.89], [6.78, 0.07, 30.9], [2.62, 6.92, 30.97], [6.28, 3.21, 31.69], [2.92, 1.35, 32.25], [2.7, 3.77, 32.95], [5.3, 6.2, 32.55], [4.6, 0.39, 33.63], [5.94, 2.4, 34.0], [4.3, 4.05, 34.7], [1.04, 18.69, 6.5], [2.71, 17.2, 7.45], [1.42, 15.18, 7.88], [1.76, 10.94, 8.66], [6.23, 18.46, 8.12], [6.49, 16.18, 9.04], [2.87, 18.2, 9.69], [6.05, 11.96, 10.4], [3.43, 15.11, 10.52], [0.57, 18.08, 10.35], [3.83, 11.84, 11.24], [0.37, 13.83, 11.52], [0.63, 11.46, 12.37], [4.71, 18.85, 12.56], [5.64, 14.84, 12.97], [4.25, 12.88, 13.41], [2.52, 16.42, 13.45], [5.97, 11.39, 14.22], [0.79, 17.92, 14.27], [2.19, 19.88, 14.71], [1.29, 13.82, 15.12], [4.06, 16.5, 15.31], [3.76, 18.86, 16.18], [0.4, 16.87, 16.44], [4.15, 13.23, 17.21], [-0.03, 10.07, 17.26], [2.63, 16.97, 17.31], [6.39, 13.33, 18.08], [3.02, 11.34, 18.34], [2.72, 13.71, 19.21], [5.49, 16.39, 19.4], [4.59, 10.33, 19.81], [5.99, 12.29, 20.25], [0.81, 18.82, 20.3], [4.27, 13.78, 21.07], [2.54, 17.32, 21.11], [1.14, 15.36, 21.55], [2.07, 11.35, 21.96], [6.15, 18.74, 22.15], [6.44, 16.38, 23.02], [2.93, 18.37, 23.28], [6.09, 11.94, 24.05], [3.39, 15.1, 24.1], [0.69, 18.26, 24.15], [3.85, 11.83, 24.92], [0.34, 13.82, 25.18], [0.64, 11.46, 26.05], [4.71, 18.85, 26.24], [5.64, 14.84, 26.65], [4.25, 12.88, 27.09], [2.52, 16.42, 27.14], [5.97, 11.39, 27.91], [0.79, 17.92, 27.95], [2.19, 19.88, 28.39], [1.26, 13.8, 28.74], [4.04, 16.49, 29.01], [3.76, 18.86, 29.87], [0.36, 16.92, 30.14], [4.41, 12.72, 30.92], [-0.01, 9.94, 30.75], [2.57, 17.0, 31.0], [6.66, 12.93, 31.77], [3.35, 10.87, 32.25], [3.09, 13.18, 33.12], [5.22, 15.69, 32.42], [5.07, 9.9, 33.6], [6.4, 11.92, 34.01], [4.72, 13.46, 34.83], [2.1, 2.29, 57.5], [6.7, 2.29, 55.62], [3.26, 0.27, 55.65], [4.42, 2.29, 54.16], [0.95, 0.28, 54.12], [2.12, 2.29, 52.64], [5.53, 0.28, 52.64], [3.24, 0.28, 50.5], [6.68, 2.29, 50.5], [0.95, 0.28, 48.34], [4.39, 2.29, 48.34], [5.53, 0.28, 46.85], [2.09, 2.29, 46.85], [3.24, 0.28, 45.36], [6.67, 2.29, 45.36], [4.38, 2.29, 43.2], [0.95, 0.28, 43.2], [2.06, 2.3, 41.13], [5.54, 0.28, 41.13], [6.64, 2.29, 39.56], [3.24, 0.28, 39.62], [4.34, 2.28, 38.17], [0.94, 0.27, 38.13], [2.01, 2.2, 36.09], [2.05, 18.4, 57.5], [6.65, 18.39, 55.62], [3.21, 16.38, 55.65], [4.37, 18.4, 54.16], [0.9, 16.39, 54.12], [2.07, 18.4, 52.64], [5.48, 16.38, 52.64], [3.19, 16.39, 50.5], [6.62, 18.4, 50.5], [0.9, 16.39, 48.34], [4.33, 18.4, 48.34], [5.48, 16.39, 46.85], [2.04, 18.4, 46.85], [3.19, 16.39, 45.36], [6.62, 18.4, 45.36], [4.33, 18.4, 43.2], [0.9, 16.39, 43.2], [2.01, 18.4, 41.13], [5.48, 16.39, 41.12], [6.59, 18.4, 39.57], [3.18, 16.39, 39.6], [4.31, 18.41, 38.16], [0.89, 16.42, 38.08], [2.18, 18.55, 36.1], [2.06, 14.37, 57.5], [6.66, 14.37, 55.62], [3.22, 12.36, 55.65], [4.38, 14.37, 54.16], [0.91, 12.36, 54.12], [2.08, 14.37, 52.64], [5.49, 12.36, 52.64], [3.2, 12.36, 50.5], [6.64, 14.37, 50.5], [0.91, 12.36, 48.34], [4.35, 14.37, 48.34], [5.5, 12.36, 46.85], [2.05, 14.37, 46.85], [3.2, 12.36, 45.36], [6.63, 14.37, 45.36], [4.34, 14.37, 43.2], [0.91, 12.36, 43.2], [2.01, 14.38, 41.12], [5.5, 12.37, 41.11], [6.59, 14.38, 39.56], [3.2, 12.36, 39.61], [4.28, 14.39, 38.16], [0.89, 12.35, 38.13], [1.8, 14.34, 36.14], [2.08, 10.34, 57.5], [6.67, 10.34, 55.62], [3.23, 8.33, 55.65], [4.39, 10.35, 54.16], [0.92, 8.33, 54.12], [2.09, 10.34, 52.64], [5.5, 8.33, 52.64], [3.22, 8.33, 50.5], [6.65, 10.35, 50.5], [0.93, 8.33, 48.34], [4.36, 10.34, 48.34], [5.51, 8.33, 46.85], [2.06, 10.35, 46.85], [3.21, 8.33, 45.36], [6.65, 10.35, 45.36], [4.36, 10.35, 43.2], [0.92, 8.33, 43.2], [2.04, 10.34, 41.12], [5.52, 8.33, 41.1], [6.63, 10.33, 39.54], [3.21, 8.34, 39.58], [4.33, 10.36, 38.16], [0.93, 8.36, 38.03], [2.25, 10.48, 36.02], [2.09, 6.31, 57.5], [6.69, 6.31, 55.62], [3.25, 4.3, 55.65], [4.41, 6.32, 54.16], [0.94, 4.3, 54.12], [2.1, 6.32, 52.64], [5.52, 4.3, 52.64], [3.23, 4.31, 50.5], [6.66, 6.32, 50.5], [0.94, 4.3, 48.34], [4.37, 6.32, 48.34], [5.52, 4.31, 46.85], [2.08, 6.32, 46.85], [3.23, 4.31, 45.36], [6.66, 6.32, 45.36], [4.37, 6.32, 43.2], [0.94, 4.31, 43.2], [2.04, 6.33, 41.1], [5.53, 4.32, 41.11], [6.64, 6.33, 39.53], [3.23, 4.3, 39.6], [4.34, 6.32, 38.14], [0.92, 4.29, 38.11], [2.08, 6.24, 36.15]], "relaxed_positions_A": [[1.08, 8.62, 6.5], [2.75, 7.13, 7.45], [1.45, 5.11, 7.88], [1.79, 0.87, 8.66], [6.26, 8.39, 8.12], [6.52, 6.11, 9.04], [2.9, 8.13, 9.69], [6.08, 1.9, 10.4], [3.47, 5.04, 10.52], [0.6, 8.01, 10.35], [3.86, 1.78, 11.24], [0.4, 3.76, 11.52], [0.67, 1.39, 12.37], [4.74, 8.78, 12.56], [5.68, 4.77, 12.97], [4.28, 2.82, 13.41], [2.55, 6.35, 13.45], [6.0, 1.32, 14.22], [0.82, 7.85, 14.27], [2.22, 9.81, 14.71], [1.32, 3.75, 15.12], [4.09, 6.43, 15.31], [3.8, 8.79, 16.18], [0.43, 6.8, 16.44], [4.18, 3.16, 17.21], [0.0, 0.0, 17.26], [2.67, 6.9, 17.31], [6.42, 3.27, 18.08], [3.05, 1.28, 18.34], [2.75, 3.64, 19.21], [5.53, 6.32, 19.4], [4.63, 0.26, 19.81], [6.02, 2.22, 20.25], [0.84, 8.75, 20.3], [4.3, 3.71, 21.07], [2.57, 7.25, 21.11], [1.17, 5.29, 21.55], [2.1, 1.28, 21.96], [6.18, 8.67, 22.15], [6.47, 6.31, 23.02], [2.96, 8.3, 23.28], [6.12, 1.87, 24.05], [3.42, 5.03, 24.1], [0.73, 8.2, 24.15], [3.88, 1.77, 24.92], [0.37, 3.76, 25.18], [0.67, 1.39, 26.05], [4.74, 8.78, 26.24], [5.68, 4.77, 26.65], [4.28, 2.82, 27.09], [2.55, 6.35, 27.14], [6.0, 1.32, 27.91], [0.82, 7.85, 27.95], [2.22, 9.81, 28.39], [1.32, 3.72, 28.83], [4.1, 6.43, 28.98], [3.79, 8.78, 29.85], [0.41, 6.75, 30.09], [4.1, 3.17, 30.9], [6.78, 0.13, 30.95], [2.63, 6.91, 30.96], [6.34, 3.29, 31.74], [3.01, 1.35, 32.25], [2.76, 3.72, 33.01], [5.31, 6.24, 32.8], [4.67, 0.39, 33.64], [6.01, 2.39, 34.02], [4.32, 3.95, 34.79], [1.04, 18.69, 6.5], [2.71, 17.2, 7.45], [1.42, 15.18, 7.88], [1.76, 10.94, 8.66], [6.23, 18.46, 8.12], [6.49, 16.18, 9.04], [2.87, 18.2, 9.69], [6.05, 11.96, 10.4], [3.43, 15.11, 10.52], [0.57, 18.08, 10.35], [3.83, 11.84, 11.24], [0.37, 13.83, 11.52], [0.63, 11.46, 12.37], [4.71, 18.85, 12.56], [5.64, 14.84, 12.97], [4.25, 12.88, 13.41], [2.52, 16.42, 13.45], [5.97, 11.39, 14.22], [0.79, 17.92, 14.27], [2.19, 19.88, 14.71], [1.29, 13.82, 15.12], [4.06, 16.5, 15.31], [3.76, 18.86, 16.18], [0.4, 16.87, 16.44], [4.15, 13.23, 17.21], [-0.03, 10.07, 17.26], [2.63, 16.97, 17.31], [6.39, 13.33, 18.08], [3.02, 11.34, 18.34], [2.72, 13.71, 19.21], [5.49, 16.39, 19.4], [4.59, 10.33, 19.81], [5.99, 12.29, 20.25], [0.81, 18.82, 20.3], [4.27, 13.78, 21.07], [2.54, 17.32, 21.11], [1.14, 15.36, 21.55], [2.07, 11.35, 21.96], [6.15, 18.74, 22.15], [6.44, 16.38, 23.02], [2.93, 18.37, 23.28], [6.09, 11.94, 24.05], [3.39, 15.1, 24.1], [0.69, 18.26, 24.15], [3.85, 11.83, 24.92], [0.34, 13.82, 25.18], [0.64, 11.46, 26.05], [4.71, 18.85, 26.24], [5.64, 14.84, 26.65], [4.25, 12.88, 27.09], [2.52, 16.42, 27.14], [5.97, 11.39, 27.91], [0.79, 17.92, 27.95], [2.19, 19.88, 28.39], [1.3, 13.8, 28.84], [4.04, 16.5, 29.01], [3.73, 18.85, 29.9], [0.34, 16.93, 30.14], [4.39, 12.84, 30.96], [0.0, 10.0, 30.82], [2.56, 16.99, 31.0], [6.63, 13.01, 31.82], [3.33, 10.98, 32.27], [3.1, 13.21, 33.26], [5.21, 15.75, 32.65], [5.02, 9.93, 33.58], [6.39, 11.89, 34.03], [4.75, 13.4, 34.97], [2.09, 2.29, 57.48], [6.69, 2.28, 55.6], [3.25, 0.27, 55.63], [4.41, 2.29, 54.14], [0.94, 0.28, 54.11], [2.11, 2.29, 52.62], [5.52, 0.27, 52.62], [3.23, 0.28, 50.49], [6.66, 2.29, 50.49], [0.94, 0.28, 48.33], [4.38, 2.29, 48.33], [5.52, 0.28, 46.83], [2.08, 2.29, 46.83], [3.23, 0.28, 45.34], [6.66, 2.29, 45.34], [4.37, 2.29, 43.18], [0.94, 0.28, 43.18], [2.06, 2.31, 41.03], [5.52, 0.28, 41.05], [6.62, 2.3, 39.53], [3.23, 0.28, 39.57], [4.34, 2.27, 38.08], [0.9, 0.26, 38.09], [1.98, 2.16, 36.15], [2.04, 18.39, 57.48], [6.64, 18.39, 55.6], [3.2, 16.38, 55.63], [4.36, 18.4, 54.14], [0.89, 16.38, 54.11], [2.05, 18.39, 52.62], [5.47, 16.38, 52.62], [3.18, 16.38, 50.49], [6.61, 18.4, 50.49], [0.89, 16.38, 48.33], [4.32, 18.4, 48.33], [5.47, 16.38, 46.83], [2.03, 18.4, 46.83], [3.18, 16.38, 45.34], [6.61, 18.4, 45.34], [4.32, 18.4, 43.18], [0.89, 16.38, 43.18], [2.0, 18.39, 41.05], [5.46, 16.38, 41.04], [6.57, 18.4, 39.55], [3.16, 16.4, 39.55], [4.3, 18.4, 38.09], [0.85, 16.43, 38.03], [2.08, 18.51, 36.17], [2.05, 14.37, 57.48], [6.65, 14.36, 55.6], [3.21, 12.35, 55.63], [4.37, 14.37, 54.14], [0.9, 12.36, 54.11], [2.07, 14.37, 52.62], [5.48, 12.35, 52.62], [3.19, 12.36, 50.49], [6.63, 14.37, 50.49], [0.9, 12.36, 48.33], [4.34, 14.37, 48.33], [5.49, 12.36, 46.83], [2.04, 14.37, 46.83], [3.19, 12.36, 45.34], [6.62, 14.37, 45.34], [4.33, 14.37, 43.18], [0.9, 12.36, 43.18], [2.01, 14.38, 41.03], [5.49, 12.36, 41.03], [6.58, 14.37, 39.53], [3.19, 12.35, 39.56], [4.27, 14.39, 38.07], [0.86, 12.35, 38.06], [1.82, 14.37, 36.2], [2.06, 10.34, 57.48], [6.66, 10.34, 55.6], [3.22, 8.33, 55.63], [4.38, 10.34, 54.14], [0.91, 8.33, 54.11], [2.08, 10.34, 52.62], [5.49, 8.33, 52.62], [3.21, 8.33, 50.49], [6.64, 10.34, 50.49], [0.92, 8.33, 48.33], [4.35, 10.34, 48.33], [5.5, 8.33, 46.83], [2.05, 10.34, 46.83], [3.2, 8.33, 45.34], [6.64, 10.34, 45.34], [4.35, 10.34, 43.18], [0.91, 8.33, 43.18], [2.03, 10.33, 41.03], [5.51, 8.32, 41.01], [6.61, 10.33, 39.51], [3.22, 8.34, 39.51], [4.34, 10.37, 38.08], [0.92, 8.35, 37.98], [2.18, 10.46, 36.07], [2.08, 6.31, 57.48], [6.68, 6.31, 55.6], [3.24, 4.3, 55.63], [4.39, 6.32, 54.14], [0.92, 4.3, 54.11], [2.09, 6.31, 52.62], [5.51, 4.3, 52.62], [3.22, 4.3, 50.49], [6.65, 6.32, 50.49], [0.93, 4.3, 48.33], [4.36, 6.32, 48.33], [5.51, 4.3, 46.83], [2.07, 6.32, 46.83], [3.22, 4.3, 45.34], [6.65, 6.32, 45.34], [4.36, 6.32, 43.18], [0.93, 4.3, 43.18], [2.05, 6.32, 41.0], [5.51, 4.32, 41.02], [6.63, 6.32, 39.49], [3.22, 4.3, 39.52], [4.35, 6.32, 38.02], [0.9, 4.29, 38.03], [2.06, 6.26, 36.17]], "largest_force_eV_per_A": 0.062}, "notes_on_the_results": {"warnings": ["Ba₃As₁₄'s bare levels, and so the dipole, are those of its partly filled plane, and may be far from a real surface's. So may the line-up, where the crystals hardly bond.", "KDyS₂'s bare levels, and so the dipole, are those of its partly filled plane, and may be far from a real surface's. So may the line-up, where the crystals hardly bond."]}, "run_times": ["structure search with the learned potential PET-MAD and D3 (256 atoms): 501 s on 16 vCPUs (AMD EPYC).", "r²SCAN+rVV10 potentials and edges of a bulk crystal in our DFT code, 2 runs (4 to 34 atoms): 7 to 16 s each on 16 vCPUs (AMD EPYC).", "HSE06 band edges of a bulk crystal in our DFT code (34 atoms): 66 s on 60 vCPUs (Intel Xeon).", "HSE06 band edges of a bulk crystal in our DFT code (4 atoms): 57 s on 16 vCPUs (AMD EPYC).", "r²SCAN+rVV10 relaxation of a slab in our DFT code (256 atoms): 2,077 s on 60 vCPUs (Intel Xeon).", "r²SCAN+rVV10 single point of a slab in our DFT code (256 atoms): 1,366 s on 60 vCPUs (Intel Xeon).", "r²SCAN+rVV10 relaxation of a slab in our DFT code, 2 runs (120 to 136 atoms): 155 to 488 s each on 16 vCPUs (Intel Xeon).", "r²SCAN+rVV10 single point of a slab in our DFT code, 2 runs (120 to 136 atoms): 129 to 417 s each on 16 vCPUs (Intel Xeon).", "r²SCAN+rVV10 relaxation of a slab in our DFT code, with no result as it stopped with an error, 2 runs: 765 to 949 s each on 16 vCPUs (Intel Xeon)."]}